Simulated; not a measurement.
{"formula": "Mg3CrN3", "space_group": "Cmcm", "property": "effective masses", "method": {"name": "r²SCAN without spin–orbit coupling or phonons, as the bare bands' conductivity masses, averaged over each edge's carriers at 300 K", "program": "The DFT code and BoltzTraP2 26.3.1", "known_error": "We have no test on magnets, whose masses depend strongly on the functional."}, "notes": ["A carrier's mass is the harmonic mean over directions.", "The distance to the next band is the least at one k-point, among the states within 0.1 eV of the edge.", "The moments are held in their order, which a real crystal may have lost at 300 K. Another order, even of nearly the same energy, can halve or double a heavy mass.", "Values are capped at 50 mₑ. A heavier mass is only rough, and the interpolation's noise can make it far too light.", "The remaining notes are on the crystal's structure and ground state.", "r²SCAN can choose the wrong magnetic order, or give one to a crystal that really has none."], "caution": "Some of these results are doubtful; see the notes after them.", "structure": {"cell": {"a": 7.782, "b": 9.558, "c": 4.365}, "sites": [["Mg", "4c", 0, 0.1046, 0.25], ["Mg", "8g", 0.2251, 0.387, 0.25], ["Cr", "4c", 0, 0.6875, 0.25], ["N", "4c", 0, 0.8793, 0.25], ["N", "8g", 0.2066, 0.6167, 0.25]], "relaxed_in": "r²SCAN", "starting_structure": "a guess, made by putting other elements into another crystal's structure, and relaxing or resizing it with learned potentials"}, "values": {"electron_mass_mₑ": 1.5, "electron_masses_by_direction_mₑ": {"along a": 0.68, "along c": 2.3, "along b": 9.6}, "electron_density_of_states_mass_mₑ": 2.0, "effective_density_of_conduction_states_at_300_K_per_cm3": 6.9e+19, "distance_to_the_next_conduction_band_of_its_spin_eV": 0.22, "hole_mass_mₑ": 2.3, "hole_masses_by_direction_mₑ": {"along a": 1.1, "along c": 2.8, "along b": "over 50"}, "hole_density_of_states_mass_mₑ": 3.4, "effective_density_of_valence_states_at_300_K_per_cm3": 1.6e+20, "distance_to_the_next_valence_band_of_its_spin_eV": 0.02}, "ground_state": {"method": "r²SCAN", "program": "dft", "energy_above_hull_meV_per_atom": 88, "magnetic_order": "antiferromagnetic"}, "notes_on_the_results": {"notes": ["Holes: 1.10 mₑ along a, 2.81 along c and 63 along b, with a harmonic mean of 2.35. Their density-of-states mass, with all bands and valleys, is 3.45 mₑ. At the edge's own wavevector, the next band of its spin lies 0.41 eV lower. Among the states within 0.1 eV of the edge, that vertical distance falls to about 0.02 eV.", "The gap of these bands, 0.67 eV, is well under HSE06's, 1.59, but HSE06 can overstate the gaps of such compounds, so either may be the nearer.", "The magnetic cell is twice as large as the crystal's primitive cell. That folds the bands, so the next band can be the same one, brought from another wavevector.", "The remaining notes are on the crystal's structure and ground state.", "Learned potentials relaxed some other structures of this formula and put them higher, and DFT didn't calculate them, so one may still be lower.", "Without a U, the gap in r²SCAN of a compound with moments on an open d shell can be several times too narrow."]}, "run_times": {"this_property": ["r²SCAN single point with band energies, 6 runs (28 atoms, 112 k-points, spin-polarised): from 37 s (bands at 40 k-points) to 60 s (bands at 251 k-points) on 16 vCPUs, summing to 5.0 min.", "BoltzTraP2, band interpolation and Boltzmann transport (28 atoms, 20 bands, 731 irreducible k-points): 31 s on 4 vCPUs (AMD EPYC).", "Together these used 82 vCPU-minutes."]}}